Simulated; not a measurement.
{"property": "nucleation of a metal on a surface: a small cluster, flat against heaped", "metal": "Ni", "atoms": 5, "substrate": "bare MgO(100)", "series": ["Ni clusters on bare MgO(100), by the number of atoms", "Clusters of 5 atoms on bare MgO(100), by the metal", "Clusters of 5 Ni atoms, by the substrate"], "slab": "The slab was cut from the bulk crystal, with 3 planes, of which the lowest is held. Its back is bare and relaxed. Its cell has 96 atoms.", "method": "Plane-wave PAW DFT, with a dipole correction, a 2×2 k-mesh shifted off Γ and 0.03 eV of Gaussian smearing, from which the energies are extrapolated to none. r²SCAN+rVV10 (cutoff 570 eV) chose the structures. PBEsol (510 eV) and rev-vdW-DF2 (510 eV) relaxed those again wherever they give a value, with no wider search. All are on r²SCAN+rVV10's lattice. In the DFT code each final energy had a search for lower electronic states with collinear spins, which doesn't try every magnetic order. There is no spin–orbit, zero-point or thermal term, and no vibrations were calculated. The free atom is in each method's lowest state, which needn't be the real atom's.", "search": "The learned potentials PET-MAD-S v1.6.0 and PET-OMat-S v1.0.0 (with D3) and a third one relaxed 486 random, grown and altered starts, and any that split or came within 4.3 Å of its periodic image was dropped. r²SCAN+rVV10 at 450 eV on a 1×1 k-mesh shifted off Γ began to relax 22 of their low structures, and went on with 4, of which 2 had the full settings. A potential also chose some of the relaxations' steps, but every structure here ends on DFT's own forces (at most 0.06 eV/Å, or 0.08 in the other relaxed methods).", "definitions": "A cluster is heaped if an atom sits on top of others, or stands over 1.2 Å above one and clearly further from the slab, so an upright one counts. Any other is called flat, and can be tilted, puckered or even three-dimensional. Either may be a saddle. One under which a bond of the slab has parted counts apart, as reacted. Reactions, alloying and defects weren't searched for. But for their difference, the energies are of the lower of flat and heaped, and a positive binding is a gain.", "known_errors": "This method missed our own marks against measurements. In r²SCAN+rVV10, dimers' binding on metals had a median error of 47% (0.09 eV; always guessing the measured median gives 34%), too strong in 6 of 14, with the right sign in 10 of 11 changes over 0.1 eV. Lone atoms' binding, nearly all on metals, had a median error of 26% (0.53 eV; always guessing the measured median gives 15%), too strong in 21 of 26, with the right sign in 48 of 62 changes over 0.1 eV. Whether the flat cluster of six is the lower gave the observed wetting in 50 of 59 pairs, and wrongly said 'wets' in 9 and 'does not wet' in 0, while guessing that metals alone are wetted gets 50. No nitride, silica or passivated face was among these. A search of twice the effort from another seed, on 25 random pairs of this sort, ended over 0.1 eV lower for 8 of 129 structures and as much higher for 1 (by at most 1.2 eV, or 11% of that one's binding against free atoms). It found 6 forms that the first hadn't, and missed 3. With a denser mesh (and a metal one layer thicker) or a wider sheet, the binding per atom of 12 clusters of four against free atoms moved by at most 0.09 eV (2%). Heaped less flat moved by at most 0.11 eV (10% of its mean size), but for one case whose new search missed the lowest heap, by 2.0 eV.", "doubts": ["Some of these results are doubtful; see the notes after them."], "note": "Its flat form's atoms differ in height by 1.1 Å, so that form isn't a level layer.", "energies_eV": {"heaped less flat, for the whole cluster (positive if flat is lower)": {"r²SCAN+rVV10": -0.89, "PBEsol": -1.53, "rev-vdW-DF2": -1.31}, "binding per atom, against lone adatoms": {"r²SCAN+rVV10": 1.44, "PBEsol": 1.47, "rev-vdW-DF2": 1.3}, "binding of the last atom, against a lone adatom": {"r²SCAN+rVV10": 2.26, "PBEsol": 2.64, "rev-vdW-DF2": 2.29}, "energy per atom over the bulk metal": {"r²SCAN+rVV10": 1.88, "PBEsol": 1.9, "rev-vdW-DF2": 1.77}, "binding per atom, against free atoms": {"r²SCAN+rVV10": 2.97, "PBEsol": 3.56, "rev-vdW-DF2": 3.1}, "binding against two clusters, of 3 and 2 atoms": {"r²SCAN+rVV10": 2.41, "PBEsol": 2.96, "rev-vdW-DF2": 2.53}}, "agreement_on_the_sign": {"heaped less flat, for the whole cluster (positive if flat is lower)": "all 3 methods agree", "binding per atom, against lone adatoms": "all 3 methods agree"}, "structures_in_r²SCAN+rVV10": {"surface_cell_ang": [[11.87, 0.0], [0.0, 11.87]], "flat": {"shape": "three-dimensional", "raised_atoms": 0, "distances_between_neighbours_ang": [2.23, 2.24, 2.24, 2.3, 2.3, 2.33, 3.24, 3.24], "each_atom's_nearest_in_the_slab_ang": ["O 1.99", "O 1.99", "Mg 2.92", "O 1.97", "O 1.97"], "heights_over_the_clean_slab's_highest_atom_but_H_ang": [1.91, 1.91, 3.02, 1.89, 1.89], "largest_move_of_a_slab_atom_but_H_ang": 0.18, "bader_charge_e": -0.45, "atoms'_Hirshfeld_moments_muB": [0.8, 0.8, 1.0, 0.8, 0.8], "moment_of_the_cell_muB": 4.0, "highest_filled_and_lowest_empty_level_on_the_mesh_from_the_vacuum_eV": [-3.85, -3.17], "binding_within_the_cluster_lifted_off_and_frozen_eV": 9.67, "binding_of_that_frozen_cluster_to_the_slab_eV": 4.29, "distance_to_its_periodic_image_ang": 8.1, "atoms_from_its_middle_ang": ["Ni 1.12 -0.60 -0.21", "Ni -1.12 -0.60 -0.21", "Ni 0.00 -2.20 0.89", "Ni -1.17 1.70 -0.23", "Ni 1.17 1.70 -0.23"], "nearest_slab_atoms_ang": ["O -1.52 2.16 -2.11", "O 1.52 2.16 -2.11", "O 1.54 -0.86 -2.14", "O -1.54 -0.86 -2.14", "Mg 0.00 0.62 -2.24", "Mg 0.00 -2.43 -2.02", "Mg -3.05 0.63 -2.12", "Mg 3.05 0.63 -2.12", "Mg 0.00 3.67 -2.15", "Mg 2.99 -2.37 -2.14", "Mg -2.99 -2.37 -2.14", "Mg -3.01 3.63 -2.16", "Mg 3.01 3.63 -2.16"]}, "heaped": {"shape": "three-dimensional", "raised_atoms": 1, "distances_between_neighbours_ang": [2.27, 2.27, 2.27, 2.27, 2.33, 2.33, 2.33, 2.33, 3.21, 3.21], "each_atom's_nearest_in_the_slab_ang": ["O 1.95", "O 1.95", "O 1.95", "O 1.95", "Mg 3.68"], "heights_over_the_clean_slab's_highest_atom_but_H_ang": [1.86, 1.86, 1.86, 1.86, 3.55], "largest_move_of_a_slab_atom_but_H_ang": 0.1, "bader_charge_e": -0.43, "atoms'_Hirshfeld_moments_muB": [0.7, 0.7, 0.7, 0.7, -0.5], "moment_of_the_cell_muB": 2.0, "highest_filled_and_lowest_empty_level_on_the_mesh_from_the_vacuum_eV": [-3.62, -2.98], "binding_within_the_cluster_lifted_off_and_frozen_eV": 10.89, "binding_of_that_frozen_cluster_to_the_slab_eV": 3.96, "distance_to_its_periodic_image_ang": 9.6, "atoms_from_its_middle_ang": ["Ni 1.14 -1.14 -0.34", "Ni 1.14 1.14 -0.34", "Ni -1.14 1.14 -0.34", "Ni -1.14 -1.14 -0.34", "Ni 0.00 0.00 1.35"], "nearest_slab_atoms_ang": ["O -1.53 -1.53 -2.21", "O -1.53 1.53 -2.21", "O 1.53 1.53 -2.21", "O 1.53 -1.53 -2.21", "Mg 0.00 0.00 -2.32", "Mg -3.05 0.00 -2.18", "Mg 0.00 3.05 -2.18", "Mg 3.05 0.00 -2.18", "Mg 0.00 -3.05 -2.18", "Mg -3.00 -3.00 -2.22", "Mg 3.00 3.00 -2.22", "Mg 3.00 -3.00 -2.22", "Mg -3.00 3.00 -2.22"]}}, "lone_adatom": {"binding_against_the_free_atom_eV": {"r²SCAN+rVV10": 1.53, "PBEsol": 2.09, "rev-vdW-DF2": 1.8}, "in_r²SCAN+rVV10": {"each_atom's_nearest_in_the_slab_ang": ["O 1.78"], "heights_over_the_clean_slab's_highest_atom_but_H_ang": [1.8], "largest_move_of_a_slab_atom_but_H_ang": 0.08, "bader_charge_e": -0.19, "atoms'_Hirshfeld_moments_muB": [0.0], "moment_of_the_cell_muB": 0.0, "highest_filled_and_lowest_empty_level_on_the_mesh_from_the_vacuum_eV": [-3.87, -2.31]}}, "free_atom's_unpaired_electrons": {"r²SCAN+rVV10": 2.0, "PBEsol": 2.0, "rev-vdW-DF2": 2.0, "HSE06+D3(BJ)": 2.0}, "bulk_metal_cohesive_energy_eV": {"r²SCAN+rVV10": 4.85, "PBEsol": 5.46, "rev-vdW-DF2": 4.88}, "clean_slab_in_r²SCAN+rVV10": {"band_edges_from_the_vacuum_on_a_2x2_mesh_through_Gamma_eV": [-5.46, -1.36]}, "other_runs": "Those of the lone adatom, the clean slab and the other references are in this pair's record of two atoms, and each smaller cluster's in its own.", "notes_on_the_results": {"doubts": ["The program questioned the state or energy of the lone adatom in HSE06+D3(BJ) (dispersion_reference_change), the heaped cluster of 4 in HSE06+D3(BJ) (lost_charge_order) and the free atom in rev-vdW-DF2 (unconfirmed_state)."]}, "run_times": ["relaxations with a learned potential, and not DFT, 5 runs (101 atoms): 1 to 19 s each on one shared H100.", "search for a cluster's structures on the learned potential PET-MAD-S v1.6.0 (101 atoms): 417 s on 8 vCPUs (AMD EPYC).", "search for a cluster's structures on the learned potential PET-OMat-S v1.0.0 (101 atoms): 419 s on 8 vCPUs (AMD EPYC).", "r²SCAN+rVV10 points of a first look at a cluster, in the DFT code, 7 runs (101 atoms): 268 to 566 s each on 8 vCPUs (AMD EPYC, AMD EPYC 9755, Intel Xeon).", "r²SCAN+rVV10 points of a first look at a cluster (first steps chosen on PET-MAD-S v1.6.0, corrected to them), in the DFT code, 5 runs (101 atoms): 210 to 532 s each on 8 vCPUs (AMD EPYC, AMD EPYC 9755, Intel Xeon).", "r²SCAN+rVV10 points of a first look at a cluster (first steps chosen on PET-OMat-S v1.0.0, corrected to them), in the DFT code, 10 runs (101 atoms): 261 to 671 s each on 8 vCPUs (AMD EPYC, AMD EPYC 9755, Intel Xeon).", "r²SCAN+rVV10 points that relax a cluster (first steps chosen on PET-OMat-S v1.0.0, corrected to them), in the DFT code, 3 runs (101 atoms): 369 to 391 s each on 8 vCPUs (AMD EPYC, Intel Xeon).", "r²SCAN+rVV10 points that relax a cluster, in the DFT code (101 atoms): 136 s on 8 vCPUs (Intel Xeon).", "r²SCAN+rVV10 points that relax a cluster, with the search for lower states (first steps chosen on PET-OMat-S v1.0.0, corrected to them), in the DFT code (101 atoms): 1,812 s on 16 vCPUs (Intel Xeon).", "r²SCAN+rVV10 points that relax a cluster, with the search for lower states, in the DFT code (101 atoms): 1,524 s on 16 vCPUs (Intel Xeon).", "PBEsol points that relax a cluster, with the search for lower states (first steps chosen on PET-OMat-S v1.0.0, corrected to them), in the DFT code (101 atoms): 428 s on 16 vCPUs (AMD EPYC 9R45).", "rev-vdW-DF2 points that relax a cluster, with the search for lower states (first steps chosen on PET-OMat-S v1.0.0, corrected to them), in the DFT code (101 atoms): 1,019 s on 16 vCPUs (Intel Xeon).", "r²SCAN+rVV10 single points of a cluster lifted off its slab, with the search for lower states, in the DFT code, 2 runs (5 atoms): 292 to 879 s each on 8 vCPUs (AMD EPYC 9755).", "PBEsol points that relax a cluster, with the search for lower states, in the DFT code (101 atoms): 902 s on 16 vCPUs (Intel Xeon).", "rev-vdW-DF2 points that relax a cluster, with the search for lower states, in the DFT code (101 atoms): 308 s on 16 vCPUs (AMD EPYC)."]}